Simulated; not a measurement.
{"material": "Pm-3m SmRh(110) on I23 Bi₁₂GeO₂₀(110)", "family": "metals on semiconductors and insulators", "design": {"substrate": "Bi12GeO20", "film": "SmRh", "fit": 1}, "method": "One abrupt interface between two stoichiometric slabs in vacuum, at 0 K, with the film strained to the substrate. Indices are on the axes of each space group's standard setting. Each crystal was relaxed beforehand in r²SCAN+rVV10 in VASP. The learned potential PET-MAD ranked its faces and endings, and with D3 chose the arrangement, and but for magnetic metals and some other magnets set the film's thinning and inner displacements and each slab's far face, which DFT holds as they are. r²SCAN+rVV10 in our DFT code (PAW, 480 eV, dipole correction) relaxed up to 6 Å on each side of the interface, and the same atoms of each slab alone, for up to three pairs of endings. The values are those of the pair with the highest work of separation less the cost of its two cuts, which is the potential's less what the bare slabs gain in DFT. Band edges are those of the unstrained bulk crystals in HSE06, plus any spin–orbit shift, lined up by the atoms' potentials in each slab's middle, and followed to the interface along any field there. The spin–orbit shifts of Bi₁₂GeO₂₀ are HSE06's own, on that build. They're how far the whole zone's edges move, against the mean potential, when the coupling is turned on.", "check_against_measurements": {"summary": "The barriers were compared with published measurements on 249 pairs, whatever face was measured and with a pair's two barriers related by its measured gap, and were 0.45 eV off for electrons and 0.53 for holes (root mean square), with the largest misses on wide gaps. Their differences between two substrates under one metal beat predicting none, though for electrons only narrowly without the gaps of over 5 eV, but those between two metals on one substrate didn't: they were 0.44 eV off against 0.38, though 70% of those measured at 0.2 eV or more had the right sign. The works were compared with those of 62 pairs, mostly from liquid drops on ceramics or glass and then raised by 28% (the median by which the solid metals' calculated surface energies exceed their liquids' measured surface tensions), and were 0.76 J/m² too high on average, most of all on nitrides, SiC and diamond, and their differences were worse than predicting none (1.04 against 0.54 J/m²). The dipole is unchecked. Where two metals' barriers were calculated to differ by 0.65 eV or more, the measured difference was typically a third of that, so a ranking of metals is the calculation's, and may not hold in real contacts. The 25 electron barriers that were calculated at 0.6 eV or less, with 1.5 eV or more for holes, were 0.5 eV too low on average. About a fifth of the library was added after this comparison: most of its magnets, ordered alloys and semimetals, every crystal of over 24 atoms, and those with Pr, Nd or a noble gas. Eleven electron barriers with those metals, seven of them Cr's, were then 0.77 eV off, or 0.43 without Cr on BN, which was 2.2 eV too low. Three more were stopped unfinished.", "properties": {"electron barrier": {"bar": "missed, with an error in a change of substrate of 0.63 eV, against a bar of 0.40 and 1.31 for predicting no change", "least_change_taken_as_resolved": "0.65 eV"}, "hole barrier": {"bar": "missed, with an error in a change of substrate of 0.80 eV, against a bar of 0.40 and 1.71 for predicting no change", "least_change_taken_as_resolved": "0.8 eV"}}, "failed": {"a barrier's change between two metals on one substrate": "an error of 0.44 eV, against a bar of 0.40 and 0.38 for predicting no change", "work of separation": "an error in a change of 1.04 J/m², against a bar of 0.45 and 0.54 for predicting no change"}}, "known_limit": "Against measurements of liquid metals on crystals with a gap, this method's works of separation did worse than predicting no change. They are those of ideal, clean faces, and can be many times the measured ones, above all on diamond, SiC and nitrides. Where our DFT code holds a lanthanide's 4f shell in the core, it uses pslibrary's PAW files with an added f projector. That projector was set by agreement with VASP, so a repeat in VASP isn't wholly independent.", "warnings": ["The 4f electrons of Sm are held in the core, as for a trivalent atom, by pslibrary's PAW files with an added f projector that was set by agreement with VASP.", "Only those faces of Bi₁₂GeO₂₀ that have small cells were tried, so it may have one of lower energy.", "Nothing tests how far the two crystals would react in time, or whether this interface could be grown. Other faces, endings or oxygen contents can give very different values."], "caution": "Some of these results are doubtful; see the notes after them.", "substrate": {"formula": "Bi12GeO20", "space_group": "I23", "lattice_lengths_A": [10.113, 10.113, 10.113], "face": "(110)", "cells_in_the_ending": 1, "outer_planes_before_relaxing": "Bi, O₄ at 0.9 Å, Bi₂ at 1.3 Å, O₂ at 1.8 Å (the cut goes through a plane of Bi₂, and leaves it partly filled, with Bi)", "on_the_relaxed_bare_face": "each element's outermost atom lies at a depth of 0.0 Å for Bi, 0.3 Å for O and 3.3 Å for Ge", "hse06_gap_eV": 3.22, "r2scan_rvv10_gap_without_spin_orbit_coupling_eV": 2.82, "spin_orbit_coupling_included": true, "bare_ionisation_energy_eV": 6.24, "bare_electron_affinity_eV": 3.02}, "film": {"formula": "SmRh", "space_group": "Pm-3m", "lattice_lengths_A": [3.468, 3.468, 3.468], "face": "(110)", "cells_in_the_ending": 1, "outer_planes_before_relaxing": "SmRh, SmRh at 2.5 Å", "on_the_relaxed_bare_face": "each element's outermost atom lies at a depth of 0.0 Å for Sm and 0.3 Å for Rh", "note": "The lattice lengths are the unstrained crystal's, and the bare levels the strained film's.", "bare_work_function_eV": 3.43}, "fit": "4 cells of SmRh(110) on 1 of Bi₁₂GeO₂₀(110), with [1-1-2] along [1-1-1], in 72.3 Å² and 139 atoms; the film is strained by +3.1% and +3.1% in the plane and −3.0% along its normal", "values": {"electron_barrier_eV": 0.91, "hole_barrier_eV": 2.31, "work_of_separation_J_per_m2": 2.12, "shortest_distance_across_A": 1.97, "interface_dipole_eV": -0.5}, "standard_errors": {}, "definitions": {"electron_barrier_eV": "The substrate's conduction edge less the Fermi level.", "hole_barrier_eV": "The Fermi level less the substrate's valence edge.", "work_of_separation_J_per_m2": "The energy to part the interface into two relaxed slabs, with the film still strained.", "shortest_distance_across_A": "The shortest distance between an atom of the substrate and one of the film.", "interface_dipole_eV": "How far joining raises the film's levels against the substrate's, from where a common vacuum level puts them."}, "search": ["the learned potential PET-MAD, with D3's dispersion, relaxed 32 placings, and has a work of separation of 2.22 J/m² for this one", "Bi₁₂GeO₂₀ ends, before relaxing and in one cell of its face, in Bi, O₄ at 0.9 Å, Bi₂ at 1.3 Å, O₂ at 1.8 Å (the cut goes through a plane of Bi₂, and leaves it partly filled, with Bi)", "SmRh ends, before relaxing and in one cell of its face, in SmRh, SmRh at 2.5 Å", "the potential has no spin, and was given Y in place of Sm"], "other_endings": [], "bonding": "shortest distance across 1.97 Å (Rh–O, the film's atom first); contacts within 1.17 times their covalent radii and 0.7 Å of both atoms' shortest: Rh–O 2.8 per nm² at 1.97–2.14 Å, Sm–O 9.7 per nm² at 2.14–2.41 Å, Rh–Bi 2.8 per nm² at 2.70–2.74 Å, Sm–Bi 2.8 per nm² at 3.13–3.82 Å", "structure": {"cell_A": [[8.758, 0.0, 0.0], [-2.919, 8.257, 0.0], [0.0, 0.0, 46.08]], "symbols": "Bi O O O O Bi Bi O O O Bi Bi Bi O Ge O O O O O Bi Bi Bi O O O Bi Bi O O O O Bi Bi O O O O Bi Bi O O O Bi Bi Bi O Ge O O O O O Bi Bi Bi O O O Bi Bi O O O O Bi Bi O O O O Bi Bi O O O Bi Bi Bi O Ge O O O O O Bi Bi Bi O O O Bi Bi O O O O Bi Sm Rh Sm Rh Sm Rh Sm Rh Sm Rh Sm Rh Sm Rh Sm Rh Sm Rh Sm Rh Sm Rh Sm Rh Sm Rh Sm Rh Sm Rh Sm Rh Sm Rh Sm Rh Sm Rh Sm Rh", "substrate_atoms": 99, "positions_from_the_learned_potential_A": [[3.99, 3.89, 6.97], [4.58, 6.09, 7.27], [2.21, 4.74, 7.58], [-1.0, 3.81, 7.67], [2.11, 8.01, 7.81], [6.62, 5.68, 8.11], [2.96, 0.21, 8.17], [3.49, 2.21, 8.32], [5.25, 4.15, 8.76], [0.71, 0.89, 8.93], [2.96, 6.45, 8.8], [0.62, 3.51, 8.91], [6.08, 2.1, 9.27], [0.5, 5.67, 9.44], [0.04, 0.05, 10.3], [7.04, 0.07, 10.33], [6.38, 6.57, 10.2], [3.36, 0.03, 10.27], [7.62, 3.2, 10.37], [5.09, 2.38, 11.14], [0.08, 6.32, 11.36], [2.97, 1.86, 11.45], [4.88, 4.93, 11.68], [0.63, 0.74, 11.81], [2.17, 6.31, 11.97], [0.75, 4.04, 12.2], [-0.93, 2.83, 12.49], [3.04, 8.07, 12.71], [6.61, 4.65, 12.85], [3.51, 0.58, 13.02], [3.69, 3.74, 13.08], [4.7, 6.64, 13.12], [-2.16, 7.54, 13.85], [1.99, 4.6, 13.93], [1.78, 2.51, 14.67], [8.13, 0.59, 14.71], [2.29, 7.63, 14.76], [-0.74, 3.65, 14.93], [3.67, 1.43, 15.07], [5.9, 4.19, 15.29], [6.43, 6.19, 15.61], [2.29, 0.03, 15.79], [3.51, 4.96, 16.02], [0.12, 2.15, 16.11], [3.67, 7.55, 16.32], [0.12, 6.29, 16.43], [6.43, 1.49, 16.61], [2.92, 4.13, 17.47], [1.15, 4.13, 17.47], [3.51, 2.46, 17.47], [6.35, 4.13, 17.47], [1.78, 7.36, 17.47], [-0.74, 6.56, 18.32], [5.9, 2.21, 18.5], [5.89, 5.98, 18.61], [1.99, 0.83, 18.83], [3.51, 4.96, 18.91], [-0.74, 2.17, 19.15], [3.69, 8.13, 19.32], [1.99, 6.96, 19.64], [0.12, 3.94, 19.86], [3.69, 0.52, 20.0], [6.43, 4.71, 20.17], [-2.15, 7.86, 20.23], [1.78, 2.51, 20.27], [3.67, 3.41, 21.0], [7.83, 0.47, 21.08], [4.7, 6.64, 21.82], [2.29, 4.72, 21.86], [-0.63, 3.5, 21.91], [2.18, 7.78, 22.08], [6.59, 5.55, 22.22], [2.98, 0.06, 22.44], [3.48, 2.07, 22.77], [5.22, 4.18, 22.99], [0.68, 0.62, 23.1], [3.11, 6.35, 23.27], [0.83, 3.52, 23.41], [5.86, 2.21, 23.71], [0.34, 5.64, 23.69], [-2.89, 8.19, 24.58], [4.13, 8.17, 24.48], [6.44, 6.5, 24.83], [0.54, 8.21, 24.67], [7.66, 3.09, 24.59], [5.0, 2.61, 25.63], [-0.21, 6.24, 25.63], [3.1, 1.54, 26.07], [5.02, 4.9, 26.48], [0.7, 0.85, 25.94], [3.99, 6.73, 27.48], [0.95, 4.21, 25.92], [-0.45, 2.76, 26.62], [6.33, 0.51, 27.52], [7.07, 4.64, 27.11], [4.07, 0.31, 27.56], [4.87, 4.27, 28.72], [6.32, 6.45, 29.18], [2.1, 4.24, 28.03], [3.98, 0.18, 39.11], [3.98, 3.26, 38.89], [5.44, 2.24, 36.8], [2.51, 1.2, 36.89], [3.98, 0.17, 34.53], [3.98, 3.27, 34.53], [5.45, 2.28, 32.21], [2.57, 1.27, 32.26], [3.94, 0.18, 29.77], [3.82, 3.05, 30.13], [3.98, 6.37, 39.11], [6.9, 1.2, 38.89], [8.36, 0.17, 36.8], [2.51, 7.4, 36.89], [3.98, 6.37, 34.53], [6.9, 1.2, 34.53], [8.29, 0.14, 32.31], [2.52, 7.39, 32.23], [4.22, 6.33, 29.62], [6.88, 1.25, 30.11], [1.06, 2.24, 39.11], [1.06, 5.33, 38.89], [2.52, 4.3, 36.8], [-0.4, 3.27, 36.89], [1.06, 2.24, 34.53], [1.06, 5.33, 34.53], [2.58, 4.32, 32.24], [-0.47, 3.28, 32.22], [0.92, 2.16, 30.06], [1.25, 5.53, 30.22], [6.9, 4.3, 39.11], [-1.86, 7.39, 38.89], [-0.4, 6.36, 36.8], [5.43, 5.33, 36.89], [6.9, 4.3, 34.53], [-1.86, 7.4, 34.53], [-0.38, 6.34, 32.29], [5.48, 5.33, 32.36], [6.99, 4.48, 29.37], [-1.61, 7.76, 30.39]], "relaxed_positions_A": [[3.99, 3.89, 6.97], [4.58, 6.09, 7.27], [2.21, 4.74, 7.58], [-1.0, 3.81, 7.67], [2.11, 8.01, 7.81], [6.62, 5.68, 8.11], [2.96, 0.21, 8.17], [3.49, 2.21, 8.32], [5.25, 4.15, 8.76], [0.71, 0.89, 8.93], [2.96, 6.45, 8.8], [0.62, 3.51, 8.91], [6.08, 2.1, 9.27], [0.5, 5.67, 9.44], [0.04, 0.05, 10.3], [7.04, 0.07, 10.33], [6.38, 6.57, 10.2], [3.36, 0.03, 10.27], [7.62, 3.2, 10.37], [5.09, 2.38, 11.14], [0.08, 6.32, 11.36], [2.97, 1.86, 11.45], [4.88, 4.93, 11.68], [0.63, 0.74, 11.81], [2.17, 6.31, 11.97], [0.75, 4.04, 12.2], [-0.93, 2.83, 12.49], [3.04, 8.07, 12.71], [6.61, 4.65, 12.85], [3.51, 0.58, 13.02], [3.69, 3.74, 13.08], [4.7, 6.64, 13.12], [-2.16, 7.54, 13.85], [1.99, 4.6, 13.93], [1.78, 2.51, 14.67], [8.13, 0.59, 14.71], [2.29, 7.63, 14.76], [-0.74, 3.65, 14.93], [3.67, 1.43, 15.07], [5.9, 4.19, 15.29], [6.43, 6.19, 15.61], [2.29, 0.03, 15.79], [3.51, 4.96, 16.02], [0.12, 2.15, 16.11], [3.67, 7.55, 16.32], [0.12, 6.29, 16.43], [6.43, 1.49, 16.61], [2.92, 4.13, 17.47], [1.15, 4.13, 17.47], [3.51, 2.46, 17.47], [6.35, 4.13, 17.47], [1.78, 7.36, 17.47], [-0.74, 6.56, 18.32], [5.9, 2.21, 18.5], [5.89, 5.98, 18.61], [1.99, 0.83, 18.83], [3.51, 4.96, 18.91], [-0.74, 2.17, 19.15], [3.69, 8.13, 19.32], [1.99, 6.96, 19.64], [0.12, 3.94, 19.86], [3.69, 0.52, 20.0], [6.43, 4.71, 20.17], [-2.15, 7.86, 20.23], [1.78, 2.51, 20.27], [3.67, 3.41, 21.0], [7.83, 0.47, 21.08], [4.7, 6.64, 21.82], [2.29, 4.72, 21.86], [-0.63, 3.5, 21.91], [2.18, 7.78, 22.08], [6.59, 5.55, 22.22], [2.98, 0.06, 22.44], [3.48, 2.07, 22.76], [5.22, 4.18, 22.96], [0.68, 0.6, 23.1], [3.11, 6.36, 23.27], [0.83, 3.53, 23.42], [5.86, 2.21, 23.69], [0.35, 5.66, 23.68], [-2.89, 8.19, 24.58], [4.12, 8.18, 24.44], [6.43, 6.5, 24.84], [0.52, 8.23, 24.65], [7.65, 3.11, 24.56], [5.0, 2.6, 25.6], [-0.2, 6.23, 25.63], [3.1, 1.58, 26.01], [4.99, 4.92, 26.55], [0.68, 0.87, 25.93], [4.07, 6.78, 27.47], [0.95, 4.2, 25.9], [-0.46, 2.78, 26.58], [6.31, 0.55, 27.51], [7.05, 4.66, 27.09], [4.03, 0.36, 27.5], [4.89, 4.24, 28.74], [6.37, 6.48, 29.19], [1.97, 4.22, 28.25], [3.89, 0.09, 39.29], [3.88, 3.17, 39.07], [5.35, 2.15, 36.98], [2.42, 1.11, 37.07], [3.88, 0.08, 34.71], [3.88, 3.18, 34.71], [5.36, 2.23, 32.33], [2.5, 1.24, 32.39], [3.9, 0.23, 29.78], [3.81, 3.05, 30.16], [3.89, 6.28, 39.29], [6.8, 1.11, 39.07], [8.26, 0.08, 36.98], [2.42, 7.31, 37.07], [3.88, 6.27, 34.71], [6.8, 1.11, 34.71], [8.21, 0.03, 32.46], [2.45, 7.43, 32.39], [4.21, 6.36, 29.68], [6.74, 1.17, 30.14], [0.97, 2.15, 39.29], [0.96, 5.24, 39.07], [2.43, 4.21, 36.98], [-0.5, 3.18, 37.07], [0.96, 2.15, 34.71], [0.96, 5.24, 34.71], [2.48, 4.27, 32.31], [-0.54, 3.13, 32.39], [0.74, 2.04, 30.13], [1.28, 5.75, 30.37], [6.8, 4.21, 39.29], [-1.95, 7.3, 39.07], [-0.49, 6.27, 36.98], [5.34, 5.24, 37.07], [6.8, 4.21, 34.71], [-1.96, 7.31, 34.71], [-0.45, 6.24, 32.43], [5.4, 5.24, 32.51], [7.05, 4.47, 29.42], [-1.61, 7.71, 30.52]], "largest_force_eV_per_A": 0.026}, "notes_on_the_results": {"warnings": ["Bi₁₂GeO₂₀'s bare levels, and so the dipole, are those of its partly filled plane, and may be far from a real surface's. So may the line-up, where the crystals hardly bond.", "The joined cell has rearranged, moving an atom of O in Bi₁₂GeO₂₀ by 2.5 Å, and another search could end elsewhere.", "The crystals have begun to react or mix, and the values include that. These atoms have lost at least half of their shortest bonds to their own crystal, and are bonded to the other: 2 O of Bi₁₂GeO₂₀ (from Bi to Rh) and 1 Bi of Bi₁₂GeO₂₀ (from O to Rh).", "The comparison with measurements had no search of the whole zone, and took every spin–orbit shift from r²SCAN, so it doesn't test how the edges of Bi₁₂GeO₂₀ are found here."]}, "run_times": ["structure search with the learned potential PET-MAD and D3 (139 atoms): 589 s on 16 vCPUs (AMD EPYC).", "r²SCAN+rVV10 potentials and edges of a bulk crystal in our DFT code (33 atoms): 10 s on 16 vCPUs (AMD EPYC).", "HSE06 band edges of a bulk crystal in our DFT code (33 atoms): 19 s on 60 vCPUs (AMD EPYC).", "r²SCAN+rVV10 relaxation of a slab in our DFT code, 3 runs (40 to 139 atoms): 68 to 791 s each on 16 vCPUs (Intel Xeon).", "r²SCAN+rVV10 single point of a slab in our DFT code, 3 runs (40 to 139 atoms): 119 to 520 s each on 16 vCPUs (Intel Xeon).", "HSE06 band edges of Bi₁₂GeO₂₀, at listed points and over the zone, in our DFT code (33 atoms): 41 s on 16 vCPUs (AMD EPYC).", "HSE06 band edges of Bi₁₂GeO₂₀ over the zone, without and with spin–orbit coupling, each started from r²SCAN, in our DFT code (33 atoms): 782 s on 16 vCPUs (Intel Xeon)."]}